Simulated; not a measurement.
{"material": "Fm-3m Pb(100) on P6₃/mmc Mg₃BN₃(10-12)", "family": "metals on semiconductors and insulators", "design": {"substrate": "Mg3BN3", "film": "Pb", "fit": 1}, "method": "One abrupt interface between two stoichiometric slabs in vacuum, at 0 K, with the film strained to the substrate. Indices are on the axes of each space group's standard setting. Each crystal was relaxed beforehand in r²SCAN+rVV10 in VASP. The learned potential PET-MAD ranked its faces and endings, and with D3 chose the arrangement, and but for magnetic metals and some other magnets set the film's thinning and inner displacements and each slab's far face, which DFT holds as they are. r²SCAN+rVV10 in our DFT code (PAW, 480 eV, dipole correction) relaxed up to 6 Å on each side of the interface, and the same atoms of each slab alone, for up to three pairs of endings. The values are those of the pair with the highest work of separation less the cost of its two cuts, which is the potential's less what the bare slabs gain in DFT. That pair's bare substrate is then looked up in a table, made once beforehand, of the slabs that this library's calculations relaxed for the same cut of that face. The lowest in the same cell and on the same k-mesh is taken, unless one on another mesh, or in a smaller cell that tiles this one, is clearly lower. Any with more paired anions is passed over. The table's slab is run as it stands, in this cell and on this k-mesh, and here it's 0.32 J/m² lower than the search's own. So the work of separation, the substrate's bare levels and the dipole are that slab's. The bare film is the search's own, and may not be its lowest. The field that carries the joined cell's band edges to the interface is still fitted with the search's own slab. Band edges are those of the unstrained bulk crystals in HSE06, plus any spin–orbit shift, lined up by the atoms' potentials in each slab's middle, and followed to the interface along any field there.", "check_against_measurements": {"summary": "The barriers were compared with published measurements on 249 pairs, whatever face was measured and with a pair's two barriers related by its measured gap, and were 0.45 eV off for electrons and 0.53 for holes (root mean square), with the largest misses on wide gaps. Their differences between two substrates under one metal beat predicting none, though for electrons only narrowly without the gaps of over 5 eV, but those between two metals on one substrate didn't: they were 0.44 eV off against 0.38, though 70% of those measured at 0.2 eV or more had the right sign. The works were compared with those of 62 pairs, mostly from liquid drops on ceramics or glass and then raised by 28% (the median by which the solid metals' calculated surface energies exceed their liquids' measured surface tensions), and were 0.76 J/m² too high on average, most of all on nitrides, SiC and diamond, and their differences were worse than predicting none (1.04 against 0.54 J/m²). The dipole is unchecked. Where two metals' barriers were calculated to differ by 0.65 eV or more, the measured difference was typically a third of that, so a ranking of metals is the calculation's, and may not hold in real contacts. The 25 electron barriers that were calculated at 0.6 eV or less, with 1.5 eV or more for holes, were 0.5 eV too low on average. About a fifth of the library was added after this comparison: most of its magnets, ordered alloys and semimetals, every crystal of over 24 atoms, and those with Pr, Nd or a noble gas. Eleven electron barriers with those metals, seven of them Cr's, were then 0.77 eV off, or 0.43 without Cr on BN, which was 2.2 eV too low. Three more were stopped unfinished.", "properties": {"electron barrier": {"bar": "missed, with an error in a change of substrate of 0.63 eV, against a bar of 0.40 and 1.31 for predicting no change", "least_change_taken_as_resolved": "0.65 eV"}, "hole barrier": {"bar": "missed, with an error in a change of substrate of 0.80 eV, against a bar of 0.40 and 1.71 for predicting no change", "least_change_taken_as_resolved": "0.8 eV"}}, "failed": {"a barrier's change between two metals on one substrate": "an error of 0.44 eV, against a bar of 0.40 and 0.38 for predicting no change", "work of separation": "an error in a change of 1.04 J/m², against a bar of 0.45 and 0.54 for predicting no change"}}, "known_limit": "Against measurements of liquid metals on crystals with a gap, this method's works of separation did worse than predicting no change. They are those of ideal, clean faces, and can be many times the measured ones, above all on diamond, SiC and nitrides.", "warnings": ["Nothing tests how far the two crystals would react in time, or whether this interface could be grown. Other faces, endings or oxygen contents can give very different values."], "caution": "Some of these results are doubtful; see the notes after them.", "substrate": {"formula": "Mg3BN3", "space_group": "P6_3/mmc", "lattice_lengths_A": [3.521, 3.521, 15.99], "face": "(10-12)", "cells_in_the_ending": 1, "outer_planes_before_relaxing": "Mg₂, MgN₃ at 1.0 Å, MgB₂ at 1.5 Å, N₃ at 1.9 Å (the cut goes through a plane of Mg₄, and leaves it partly filled, with Mg₂)", "on_the_relaxed_bare_face": "each element's outermost atom lies at a depth of 0.0 Å for Mg, 0.2 Å for N and 1.0 Å for B", "hse06_gap_eV": 2.58, "r2scan_rvv10_gap_without_spin_orbit_coupling_eV": 1.81, "spin_orbit_coupling_included": false, "bare_ionisation_energy_eV": null, "bare_electron_affinity_eV": null}, "film": {"formula": "Pb", "space_group": "Fm-3m", "lattice_lengths_A": [4.963, 4.963, 4.963], "face": "(100)", "cells_in_the_ending": 1, "outer_planes_before_relaxing": "Pb, Pb at 2.5 Å", "note": "The lattice lengths are the unstrained crystal's, and the bare levels the strained film's.", "bare_work_function_eV": 3.86}, "fit": "5 cells of Pb(100) on 1 of Mg₃BN₃(10-12), with [011] along [1-210], in 60.3 Å² and 123 atoms; the film is strained by +0.3% and −2.5% in the plane and +2.1% along its normal", "values": {"electron_barrier_eV": 0.78, "hole_barrier_eV": 1.8, "work_of_separation_J_per_m2": 0.9, "shortest_distance_across_A": 2.37, "interface_dipole_eV": null}, "standard_errors": {"electron_barrier_eV": 0.1, "hole_barrier_eV": 0.1, "interface_dipole_eV": null}, "definitions": {"electron_barrier_eV": "The substrate's conduction edge less the Fermi level.", "hole_barrier_eV": "The Fermi level less the substrate's valence edge.", "work_of_separation_J_per_m2": "The energy to part the interface into two relaxed slabs, with the film still strained.", "shortest_distance_across_A": "The shortest distance between an atom of the substrate and one of the film.", "interface_dipole_eV": "How far joining raises the film's levels against the substrate's, from where a common vacuum level puts them.", "standard_errors": "Rough allowances for tied endings, a field in a slab, charge in r²SCAN's bands or a semimetal's gap on the k-mesh. They aren't statistical, and leave out the method's own error."}, "search": ["the learned potential PET-MAD, with D3's dispersion, relaxed 32 placings of 2 pairs of endings, and has a work of separation of 1.27 J/m² for this one, against its own bare slabs", "Mg₃BN₃ ends, before relaxing and in one cell of its face, in Mg₂, MgN₃ at 1.0 Å, MgB₂ at 1.5 Å, N₃ at 1.9 Å (the cut goes through a plane of Mg₄, and leaves it partly filled, with Mg₂)"], "other_endings": ["with Mg₃BN₃ ending in N, Mg₂ at 0.8 Å, MgN₂ at 2.0 Å, MgB₂ at 2.5 Å (the cut goes through a plane of MgN₃, and leaves it partly filled, with N), the search's own cells rank 0.04 J/m² behind in the same DFT, and that pair was taken no further"], "bonding": "shortest distance across 2.37 Å (Pb–N, the film's atom first); contacts within 1.17 times their covalent radii and 0.7 Å of both atoms' shortest: Pb–N 5.0 per nm² at 2.37–2.52 Å, Pb–Mg 8.3 per nm² at 2.92–3.13 Å", "structure": {"cell_A": [[3.521, 0.0, 0.0], [0.0, 17.114, 0.0], [0.0, 0.0, 44.8]], "symbols": "Mg Mg N N N Mg B B Mg N N N Mg Mg Mg Mg N N N Mg B B Mg N N N Mg Mg Mg Mg N N N Mg B B Mg N N N Mg Mg Mg Mg N N N Mg B B Mg N N N Mg Mg Mg Mg N N N Mg B B Mg N N N Mg Mg Mg Mg N N N Mg B B Mg N N N Mg Mg Mg Mg N N N Mg B B Mg N N N Mg Mg Pb Pb Pb Pb Pb Pb Pb Pb Pb Pb Pb Pb Pb Pb Pb Pb Pb Pb Pb Pb Pb Pb Pb Pb Pb", "substrate_atoms": 98, "positions_from_the_learned_potential_A": [[1.79, 5.33, 6.58], [0.04, 7.93, 6.56], [0.97, 11.63, 7.71], [1.79, 3.4, 7.39], [0.04, 6.02, 7.19], [3.32, 16.73, 7.71], [0.49, 10.43, 7.84], [1.7, 2.09, 7.65], [0.03, 4.12, 8.22], [3.19, 14.86, 8.23], [0.13, 9.13, 8.16], [1.59, 0.81, 8.03], [2.78, 12.8, 8.16], [0.1, 7.0, 9.14], [1.43, 14.88, 9.31], [1.91, 9.18, 9.4], [1.82, 12.95, 10.22], [0.06, 4.31, 10.25], [1.85, 7.2, 10.09], [1.72, 0.79, 10.23], [1.76, 11.7, 10.61], [0.01, 3.04, 10.65], [1.82, 5.32, 10.86], [1.73, 16.07, 11.04], [1.77, 10.4, 11.07], [3.48, 1.76, 11.04], [1.79, 14.19, 11.84], [1.76, 7.94, 12.01], [3.52, 16.5, 12.01], [3.52, 10.21, 12.24], [3.52, 14.02, 12.96], [1.76, 5.46, 12.96], [3.52, 8.31, 12.96], [0.0, 2.01, 13.19], [3.52, 12.77, 13.44], [1.76, 4.21, 13.44], [3.52, 6.41, 13.69], [0.0, 0.11, 13.91], [3.52, 11.52, 13.92], [1.76, 2.96, 13.92], [0.0, 15.33, 14.64], [3.52, 9.03, 14.86], [1.76, 0.48, 14.86], [1.76, 11.29, 15.09], [1.76, 15.1, 15.81], [3.52, 6.55, 15.81], [1.76, 9.39, 15.81], [1.76, 3.1, 16.04], [1.76, 13.85, 16.29], [3.52, 5.3, 16.29], [1.76, 7.49, 16.54], [1.76, 1.2, 16.76], [1.76, 12.6, 16.77], [3.52, 4.05, 16.77], [1.76, 16.41, 17.49], [1.76, 10.12, 17.71], [3.52, 1.56, 17.71], [3.52, 12.38, 17.94], [3.52, 16.19, 18.66], [1.76, 7.63, 18.66], [3.52, 10.48, 18.66], [0.0, 4.19, 18.89], [3.52, 14.94, 19.14], [1.76, 6.38, 19.14], [3.52, 8.58, 19.39], [0.0, 2.29, 19.61], [3.52, 13.69, 19.61], [1.76, 5.13, 19.61], [0.0, 0.39, 20.34], [3.52, 11.2, 20.57], [1.76, 2.7, 20.52], [1.76, 13.49, 20.8], [1.76, 0.08, 21.56], [0.0, 8.81, 21.49], [1.76, 11.61, 21.57], [1.76, 5.28, 21.69], [1.76, 15.96, 22.1], [0.0, 7.53, 21.89], [1.76, 9.71, 22.25], [1.76, 3.39, 22.44], [1.76, 14.72, 22.62], [0.0, 6.26, 22.29], [1.76, 1.49, 23.13], [1.76, 12.44, 23.43], [0.0, 3.67, 23.4], [0.0, 14.63, 23.88], [0.0, 1.48, 24.35], [1.77, 9.75, 24.36], [3.52, 12.65, 24.51], [0.0, 6.44, 24.34], [3.52, 0.24, 24.86], [1.76, 8.47, 24.79], [0.0, 10.65, 24.96], [0.0, 4.59, 25.26], [3.52, 16.1, 25.32], [1.76, 7.19, 25.09], [0.01, 2.76, 26.04], [1.76, 5.26, 26.0], [1.76, 8.98, 38.24], [3.52, 7.27, 35.82], [1.76, 8.99, 33.21], [3.52, 7.85, 30.58], [0.1, 9.68, 27.9], [1.76, 5.56, 38.24], [3.52, 3.85, 35.82], [1.76, 5.56, 33.21], [3.52, 3.81, 30.8], [1.76, 5.71, 28.91], [1.76, 2.14, 38.24], [3.52, 0.42, 35.82], [1.76, 2.14, 33.21], [0.0, 0.31, 30.71], [1.77, 1.9, 28.36], [1.76, 15.83, 38.24], [3.52, 14.11, 35.82], [1.76, 15.83, 33.21], [3.52, 14.05, 30.74], [1.75, 15.88, 27.07], [1.76, 12.4, 38.24], [3.52, 10.69, 35.82], [1.76, 12.41, 33.21], [1.83, 11.06, 30.24], [0.0, 12.95, 26.84]], "relaxed_positions_A": [[1.79, 5.33, 6.58], [0.04, 7.93, 6.56], [0.97, 11.63, 7.71], [1.79, 3.4, 7.39], [0.04, 6.02, 7.19], [3.32, 16.73, 7.71], [0.49, 10.43, 7.84], [1.7, 2.09, 7.65], [0.03, 4.12, 8.22], [3.19, 14.86, 8.23], [0.13, 9.13, 8.16], [1.59, 0.81, 8.03], [2.78, 12.8, 8.16], [0.1, 7.0, 9.14], [1.43, 14.88, 9.31], [1.91, 9.18, 9.4], [1.82, 12.95, 10.22], [0.06, 4.31, 10.25], [1.85, 7.2, 10.09], [1.72, 0.79, 10.23], [1.76, 11.7, 10.61], [0.01, 3.04, 10.65], [1.82, 5.32, 10.86], [1.73, 16.07, 11.04], [1.77, 10.4, 11.07], [3.48, 1.76, 11.04], [1.79, 14.19, 11.84], [1.76, 7.94, 12.01], [3.52, 16.5, 12.01], [3.52, 10.21, 12.24], [3.52, 14.02, 12.96], [1.76, 5.46, 12.96], [3.52, 8.31, 12.96], [0.0, 2.01, 13.19], [3.52, 12.77, 13.44], [1.76, 4.21, 13.44], [3.52, 6.41, 13.69], [0.0, 0.11, 13.91], [3.52, 11.52, 13.92], [1.76, 2.96, 13.92], [0.0, 15.33, 14.64], [3.52, 9.03, 14.86], [1.76, 0.48, 14.86], [1.76, 11.29, 15.09], [1.76, 15.1, 15.81], [3.52, 6.55, 15.81], [1.76, 9.39, 15.81], [1.76, 3.1, 16.04], [1.76, 13.85, 16.29], [3.52, 5.3, 16.29], [1.76, 7.49, 16.54], [1.76, 1.2, 16.76], [1.76, 12.6, 16.77], [3.52, 4.05, 16.77], [1.76, 16.41, 17.49], [1.76, 10.12, 17.71], [3.52, 1.56, 17.71], [3.52, 12.38, 17.94], [3.52, 16.19, 18.66], [1.76, 7.63, 18.66], [3.52, 10.48, 18.66], [0.0, 4.19, 18.89], [3.52, 14.94, 19.14], [1.76, 6.38, 19.14], [3.52, 8.58, 19.39], [0.0, 2.29, 19.61], [3.52, 13.69, 19.61], [1.76, 5.13, 19.61], [0.0, 0.39, 20.34], [3.52, 11.21, 20.58], [1.76, 2.71, 20.53], [1.76, 13.5, 20.8], [1.76, 0.07, 21.56], [0.0, 8.81, 21.5], [1.76, 11.62, 21.58], [1.76, 5.29, 21.7], [1.76, 15.95, 22.11], [0.0, 7.54, 21.89], [1.76, 9.71, 22.26], [1.76, 3.39, 22.44], [1.76, 14.71, 22.64], [0.0, 6.26, 22.28], [1.76, 1.48, 23.15], [1.76, 12.45, 23.44], [0.0, 3.66, 23.41], [0.0, 14.64, 23.91], [0.0, 1.47, 24.35], [1.76, 9.75, 24.37], [3.52, 12.66, 24.53], [0.0, 6.43, 24.34], [3.52, 0.23, 24.87], [1.76, 8.47, 24.78], [0.0, 10.66, 24.98], [0.0, 4.58, 25.27], [3.52, 16.1, 25.34], [1.76, 7.18, 25.06], [-0.0, 2.74, 26.05], [1.76, 5.26, 26.02], [1.76, 9.1, 38.2], [3.52, 7.39, 35.79], [1.76, 9.11, 33.17], [3.52, 7.84, 30.65], [0.07, 9.68, 27.95], [1.76, 5.68, 38.2], [3.52, 3.97, 35.79], [1.76, 5.69, 33.17], [3.53, 3.9, 30.69], [1.77, 5.87, 28.88], [1.76, 2.26, 38.2], [3.52, 0.55, 35.79], [1.76, 2.26, 33.17], [-0.01, 0.33, 30.62], [1.76, 1.96, 28.4], [1.76, 15.95, 38.2], [3.52, 14.24, 35.79], [1.76, 15.95, 33.17], [3.53, 14.11, 30.64], [1.76, 15.88, 27.13], [1.76, 12.53, 38.2], [3.52, 10.81, 35.79], [1.76, 12.53, 33.17], [1.82, 11.13, 30.19], [0.01, 12.94, 26.88]], "largest_force_eV_per_A": 0.023}, "notes_on_the_results": {"warnings": ["The slab of Mg₃BN₃ carries a field, by which its levels are put 0.69 eV lower at the interface than in its middle. The values are less sure for that.", "Alone, the slab of Mg₃BN₃ has states deep in its gap, as a face that isn't fully reconstructed does. Its bare levels, the dipole and the work may therefore be far from a real surface's, and so may the line-up where the crystals hardly bond.", "The joined cell has rearranged, moving an atom of Pb in Pb by 2.2 Å, and another search could end elsewhere.", "Alone, the slab of Mg₃BN₃ has rearranged, moving an atom of N by 1.9 Å. Its bare levels are that slab's, and the work is measured against it.", "The method joins the film to the table's slab again only where under 0.5 J/m² of work is left, so this joined cell is the search's own, and may not be the lowest. A lower one would have a higher work, and could have another line-up and dipole.", "The comparison with measurements had each search's own bare slabs and joined cell, so it doesn't test a work that is found this way."], "why_null": "Values of bare_ionisation_energy_eV, bare_electron_affinity_eV and interface_dipole_eV that aren't known to be sound are left out."}, "run_times": ["structure search with the learned potential PET-MAD and D3 (123 atoms): 391 s on 16 vCPUs (Intel Xeon).", "r²SCAN+rVV10 potentials and edges of a bulk crystal in our DFT code (14 atoms): 5 s on 16 vCPUs (AMD EPYC).", "HSE06 band edges of a bulk crystal in our DFT code (14 atoms): 7 s on 16 vCPUs (AMD EPYC).", "r²SCAN+rVV10 relaxation of a slab in our DFT code, 5 runs (25 to 123 atoms): 51 to 438 s each on 16 vCPUs (AMD EPYC).", "r²SCAN+rVV10 single point of a slab in our DFT code, 5 runs (25 to 123 atoms): 13 to 234 s each on 16 vCPUs (AMD EPYC, Intel Xeon).", "r²SCAN+rVV10 single point of the table's slab in our DFT code (98 atoms): 86 s on 16 vCPUs (AMD EPYC).", "HSE06 band edges of Mg₃BN₃, at listed points and over the zone, in our DFT code (14 atoms): 11 s on 16 vCPUs (Intel Xeon)."]}